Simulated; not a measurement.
{"series": "Bi clusters on monolayer MoS₂", "what_changes": "the number of atoms", "about": "These values are gathered from the members' own records, and the series may have further members that aren't given here. A pair of members is compared in the methods that have both. The methods disagree on it if two put it in opposite orders, each by more than any stated margin, and it's otherwise too close to tell if one is within that margin. Signs are counted likewise. A percentage is null where the mean size is within the margin. Agreement between methods doesn't show that they're right.", "quantities": [{"quantity": "binding of the last atom, against a lone adatom, in eV", "methods_and_checks": ["Slab DFT in our DFT code, on the lowest flat and heaped clusters that a search with learned potentials and DFT found. Each semilocal method relaxed those, and any hybrid's or VASP's values are single points. A positive binding is a gain. One that breaks or much stretches a bond of the slab counts as reacted, and is used only where no other was found, or where most clusters react. A cluster is heaped if an atom sits on top of others, or stands over 1.2 Å above one and clearly further from the slab, so an upright one counts. Any other is called flat, and can be tilted, puckered or even three-dimensional. Either may be a saddle. This method missed our own marks against measurements. In r²SCAN+rVV10, dimers' binding on metals had a median error of 47% (0.09 eV; always guessing the measured median gives 34%), too strong in 6 of 14, with the right sign in 10 of 11 changes over 0.1 eV. Lone atoms' binding, nearly all on metals, had a median error of 26% (0.53 eV; always guessing the measured median gives 15%), too strong in 21 of 26, with the right sign in 48 of 62 changes over 0.1 eV. Whether the flat cluster of six is the lower gave the observed wetting in 50 of 59 pairs, and wrongly said 'wets' in 9 and 'does not wet' in 0, while guessing that metals alone are wetted gets 50. No nitride, silica or passivated face was among these. The search can miss a form's lowest cluster, and the slab, its mesh or a sheet's cell can be too small. A search of twice the effort from another seed, on 25 random pairs whose surface mostly stays intact, ended over 0.1 eV lower for 8 of 129 structures and as much higher for 1 (by at most 1.2 eV, or 11% of that one's binding against free atoms). It found 6 forms that the first hadn't, and missed 3. With a denser mesh (and a metal one layer thicker) or a wider sheet, the binding per atom of 12 clusters of four against free atoms moved by at most 0.09 eV (2%). Heaped less flat moved by at most 0.11 eV (10% of its mean size), but for one case whose new search missed the lowest heap, by 2.0 eV."], "members": [{"member": "2 atoms", "note": "Its own record lists doubts.", "r²SCAN+rVV10": 2.02, "PBEsol": 2.64, "rev-vdW-DF2": 2.57, "HSE06+D3(BJ)": 2.08}, {"member": "3 atoms", "note": "Its own record lists doubts.", "r²SCAN+rVV10": 2.08, "PBEsol": 2.44, "rev-vdW-DF2": 2.22}, {"member": "4 atoms", "note": "Its flat form's atoms differ in height by 0.9 Å, so that form isn't a level layer. Its own record lists doubts.", "r²SCAN+rVV10": 3.17, "PBEsol": 3.56, "rev-vdW-DF2": 3.24}, {"member": "5 atoms", "note": "Its own record lists doubts.", "r²SCAN+rVV10": 1.13, "PBEsol": 1.49, "rev-vdW-DF2": 1.37}, {"member": "6 atoms", "note": "Its own record lists doubts.", "r²SCAN+rVV10": 2.28, "PBEsol": 2.63, "rev-vdW-DF2": 2.41}], "agreement": {"margin": 0.05, "all methods": {"on_each_member's_sign": {"agree": 5, "disagree": 0}, "on_each_pair's_order": {"agree": 8, "disagree": 2}}, "PBEsol against r²SCAN+rVV10": {"on_each_member's_sign": {"agree": 5, "disagree": 0}, "on_each_pair's_order": {"agree": 8, "disagree": 1, "too_close_to_tell": 1}, "mean_difference": 0.416, "mean_absolute_difference_as_percent_of_the_mean_size": 19.5, "mean_absolute_difference_in_changes_between_members_as_percent_of_their_mean_size": 13.1}, "rev-vdW-DF2 against r²SCAN+rVV10": {"on_each_member's_sign": {"agree": 5, "disagree": 0}, "on_each_pair's_order": {"agree": 8, "disagree": 2}, "mean_difference": 0.226, "mean_absolute_difference_as_percent_of_the_mean_size": 10.6, "mean_absolute_difference_in_changes_between_members_as_percent_of_their_mean_size": 24.7}}}, {"quantity": "heaped less flat, for the whole cluster (positive if flat is lower), in eV", "methods_and_checks": ["Slab DFT in our DFT code, on the lowest flat and heaped clusters that a search with learned potentials and DFT found. Each semilocal method relaxed those, and any hybrid's or VASP's values are single points. A positive binding is a gain. One that breaks or much stretches a bond of the slab counts as reacted, and is used only where no other was found, or where most clusters react. A cluster is heaped if an atom sits on top of others, or stands over 1.2 Å above one and clearly further from the slab, so an upright one counts. Any other is called flat, and can be tilted, puckered or even three-dimensional. Either may be a saddle. This method missed our own marks against measurements. In r²SCAN+rVV10, dimers' binding on metals had a median error of 47% (0.09 eV; always guessing the measured median gives 34%), too strong in 6 of 14, with the right sign in 10 of 11 changes over 0.1 eV. Lone atoms' binding, nearly all on metals, had a median error of 26% (0.53 eV; always guessing the measured median gives 15%), too strong in 21 of 26, with the right sign in 48 of 62 changes over 0.1 eV. Whether the flat cluster of six is the lower gave the observed wetting in 50 of 59 pairs, and wrongly said 'wets' in 9 and 'does not wet' in 0, while guessing that metals alone are wetted gets 50. No nitride, silica or passivated face was among these. The search can miss a form's lowest cluster, and the slab, its mesh or a sheet's cell can be too small. A search of twice the effort from another seed, on 25 random pairs whose surface mostly stays intact, ended over 0.1 eV lower for 8 of 129 structures and as much higher for 1 (by at most 1.2 eV, or 11% of that one's binding against free atoms). It found 6 forms that the first hadn't, and missed 3. With a denser mesh (and a metal one layer thicker) or a wider sheet, the binding per atom of 12 clusters of four against free atoms moved by at most 0.09 eV (2%). Heaped less flat moved by at most 0.11 eV (10% of its mean size), but for one case whose new search missed the lowest heap, by 2.0 eV."], "members": [{"member": "3 atoms", "note": "Its own record lists doubts.", "r²SCAN+rVV10": 1.17, "PBEsol": 1.12, "rev-vdW-DF2": 1.11}, {"member": "4 atoms", "note": "Its flat form's atoms differ in height by 0.9 Å, so that form isn't a level layer. Its own record lists doubts.", "r²SCAN+rVV10": -1.47, "PBEsol": -1.78, "rev-vdW-DF2": -1.58, "HSE06+D3(BJ)": -1.45}, {"member": "5 atoms", "note": "Its own record lists doubts.", "r²SCAN+rVV10": -0.92, "PBEsol": -1.11, "rev-vdW-DF2": -0.87}], "agreement": {"margin": 0.05, "all methods": {"on_each_member's_sign": {"agree": 3, "disagree": 0}, "on_each_pair's_order": {"agree": 3, "disagree": 0}}, "PBEsol against r²SCAN+rVV10": {"on_each_member's_sign": {"agree": 3, "disagree": 0}, "on_each_pair's_order": {"agree": 3, "disagree": 0}, "mean_difference": -0.183, "mean_absolute_difference_as_percent_of_the_mean_size": 15.4, "mean_absolute_difference_in_changes_between_members_as_percent_of_their_mean_size": 9.8}, "rev-vdW-DF2 against r²SCAN+rVV10": {"on_each_member's_sign": {"agree": 3, "disagree": 0}, "on_each_pair's_order": {"agree": 3, "disagree": 0}, "mean_difference": -0.04, "mean_absolute_difference_as_percent_of_the_mean_size": 6.2, "mean_absolute_difference_in_changes_between_members_as_percent_of_their_mean_size": 6.1}}}]}